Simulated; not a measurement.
{"material": "R-3m Ba₂NF(10-14) on I4₁/amd Mg₂NF(001)", "family": "junctions of semiconductors and insulators", "design": {"substrate": "Mg2NF", "film": "Ba2NF", "fit": 1}, "method": "One abrupt interface between two stoichiometric slabs in vacuum, at 0 K, with the film strained to the substrate. Indices are on the axes of each space group's standard setting. Each crystal was relaxed beforehand in r²SCAN+rVV10 in VASP. The learned potential PET-MAD ranked its faces and endings, and with D3 chose the arrangement, and but for magnetic metals and some other magnets set the film's thinning and inner displacements and each slab's far face, which DFT holds as they are. r²SCAN+rVV10 in our DFT code (PAW, 480 eV, dipole correction) relaxed up to 6 Å on each side of the interface, and the same atoms of each slab alone, for up to three pairs of endings. The values are those of the pair with the highest work of separation less the cost of its two cuts, which is the potential's less what the bare slabs gain in DFT. Band edges are those of the unstrained bulk crystals in HSE06, plus any spin–orbit shift from r²SCAN in VASP, lined up by the atoms' potentials in each slab's middle, and followed to the interface along any field there.", "check_against_measurements": {"summary": "The valence offsets were compared with published measurements on 103 pairs, whatever face was measured, and the conduction offsets on 40, many of them derived from measured gaps. They were 0.91 and 0.93 eV off (root mean square). Half of the valence offsets were within 0.38 eV, but 19 missed by over 1 eV, and the worst by 3.9 eV. Sorted afterwards, those with a face that is said to be made neutral by a partly filled plane, or with a warning of a field, did no better than predicting no change, and those with a gap of over 6 eV were about 1.2 eV off. The work and the dipole are unchecked. About a fifth of the library was added after this comparison: most of its magnets, ordered alloys and semimetals, every crystal of over 24 atoms, and those with Pr, Nd or a noble gas.", "properties": {"valence offset": {"bar": "missed, with a mean error in a change of 0.92 eV, against a bar of 0.35 and 1.76 for predicting no change", "least_change_taken_as_resolved": "0.95 eV"}, "conduction offset": {"bar": "missed, with a mean error in a change of 0.70 eV, against a bar of 0.35 and 1.42 for predicting no change", "least_change_taken_as_resolved": "0.95 eV"}}}, "known_limit": "Our DFT code often warns that a k-mesh, which is shifted off Γ, lacks the crystal's symmetry. For 107 bulk crystals with that warning, the HSE06 gaps were within 0.1 eV of VASP's. Its effect on the slabs is untested.", "warnings": ["Nothing tests how far the two crystals would react in time, or whether this interface could be grown. Other faces, endings or oxygen contents can give very different values."], "caution": "Some of these results are doubtful; see the notes after them.", "substrate": {"formula": "Mg2NF", "space_group": "I4_1/amd", "lattice_lengths_A": [4.156, 4.156, 9.986], "face": "(001)", "cells_in_the_ending": 1, "outer_planes_before_relaxing": "Mg, NF at 0.4 Å, Mg at 0.7 Å, Mg at 2.5 Å", "on_the_relaxed_bare_face": "each element's outermost atom lies at a depth of 0.0 Å for Mg, 0.1 Å for F and 0.3 Å for N", "hse06_gap_eV": 3.67, "r2scan_rvv10_gap_without_spin_orbit_coupling_eV": 2.93, "spin_orbit_coupling_included": false, "bare_ionisation_energy_eV": 4.92, "bare_electron_affinity_eV": 1.25}, "film": {"formula": "Ba2NF", "space_group": "R-3m", "lattice_lengths_A": [3.977, 3.977, 19.709], "face": "(10-14)", "cells_in_the_ending": 1, "outer_planes_before_relaxing": "Ba₂NF, Ba₂NF at 2.9 Å", "on_the_relaxed_bare_face": "each element's outermost atom lies at a depth of 0.0 Å for Ba, 0.1 Å for F and 0.3 Å for N", "note": "The lattice lengths are the unstrained crystal's, and the bare levels the strained film's.", "hse06_gap_eV": 1.84, "r2scan_rvv10_gap_without_spin_orbit_coupling_eV": 1.1, "spin_orbit_coupling_included": true, "bare_ionisation_energy_eV": 3.0, "bare_electron_affinity_eV": 1.17}, "fit": "1 cell of Ba₂NF(10-14) on 2 of Mg₂NF(001), with [1-210] along [100], in 34.5 Å² and 96 atoms; the film is strained by +4.5% and +3.7% in the plane and −2.1% along its normal", "values": {"valence_offset_eV": 0.73, "conduction_offset_eV": -1.11, "work_of_separation_J_per_m2": 1.33, "shortest_distance_across_A": 2.05, "interface_dipole_eV": -1.19, "alignment": "straddling (type I), with the lower conduction edge in Ba₂NF and the higher valence edge in Ba₂NF"}, "standard_errors": {}, "definitions": {"valence_offset_eV": "The film's valence edge less the substrate's.", "conduction_offset_eV": "The film's conduction edge less the substrate's.", "work_of_separation_J_per_m2": "The energy to part the interface into two relaxed slabs, with the film still strained.", "shortest_distance_across_A": "The shortest distance between an atom of the substrate and one of the film.", "interface_dipole_eV": "How far joining raises the film's levels against the substrate's, from where a common vacuum level puts them."}, "search": ["the learned potential PET-MAD, with D3's dispersion, relaxed 32 placings, and has a work of separation of 1.42 J/m² for this one", "Mg₂NF ends, before relaxing and in one cell of its face, in Mg, NF at 0.4 Å, Mg at 0.7 Å, Mg at 2.5 Å", "Ba₂NF ends, before relaxing and in one cell of its face, in Ba₂NF, Ba₂NF at 2.9 Å"], "other_endings": [], "bonding": "shortest distance across 2.05 Å (F–Mg, the film's atom first); contacts within 1.17 times their covalent radii and 0.7 Å of both atoms' shortest: F–Mg 2.9 per nm² at 2.05 Å, N–Mg 2.9 per nm² at 2.14 Å, Ba–F 11.6 per nm² at 3.02–3.10 Å, Ba–Mg 5.8 per nm² at 3.15–3.16 Å", "structure": {"cell_A": [[4.156, 0.0, 0.0], [0.0, 8.312, 0.0], [0.0, 0.0, 53.76]], "symbols": "Mg N F Mg Mg N F Mg Mg N F Mg Mg N F Mg Mg N F Mg Mg N F Mg Mg N F Mg Mg N F Mg Mg N F Mg Mg N F Mg Mg N F Mg Mg N F Mg Mg N F Mg Mg N F Mg Mg N F Mg Mg N F Mg Ba N F Ba Ba N F Ba Ba N F Ba Ba N F Ba Ba N F Ba Ba N F Ba Ba N F Ba Ba N F Ba", "substrate_atoms": 64, "positions_from_the_learned_potential_A": [[2.07, 2.08, 6.92], [2.07, 4.16, 7.26], [4.15, 2.08, 6.99], [4.15, 8.31, 7.51], [2.08, 4.16, 9.35], [4.15, 4.16, 9.73], [2.08, 2.08, 9.78], [4.15, 2.08, 10.12], [4.16, 4.16, 11.86], [4.16, 2.08, 12.23], [2.08, 4.16, 12.23], [2.08, 2.08, 12.6], [4.16, 2.08, 14.36], [2.08, 2.08, 14.72], [4.16, 4.16, 14.72], [2.08, 0.0, 15.09], [2.08, 2.08, 16.85], [2.08, 4.16, 17.22], [4.16, 2.08, 17.22], [0.0, 0.0, 17.59], [2.08, 4.16, 19.35], [4.16, 4.16, 19.72], [2.08, 2.08, 19.72], [0.0, 2.08, 20.09], [4.15, 4.15, 21.81], [0.0, 2.08, 22.24], [2.08, 4.16, 22.08], [2.08, 2.08, 22.63], [0.0, 2.07, 24.34], [2.08, 2.11, 24.77], [0.0, 8.3, 25.05], [2.08, 0.0, 25.47], [2.07, 6.23, 6.92], [2.07, 0.0, 7.26], [4.15, 6.23, 6.99], [4.15, 4.15, 7.51], [2.08, 8.31, 9.35], [4.15, 8.31, 9.73], [2.08, 6.23, 9.78], [4.15, 6.23, 10.12], [4.16, 8.31, 11.86], [4.16, 6.23, 12.23], [2.08, 8.31, 12.23], [2.08, 6.23, 12.6], [4.16, 6.23, 14.36], [2.08, 6.23, 14.72], [4.16, 8.31, 14.72], [2.08, 4.16, 15.09], [2.08, 6.23, 16.85], [2.08, 8.31, 17.22], [4.16, 6.23, 17.22], [0.0, 4.16, 17.59], [2.08, 8.31, 19.35], [4.16, 8.31, 19.72], [2.08, 6.23, 19.72], [0.0, 6.23, 20.09], [0.0, 0.0, 21.82], [0.0, 6.23, 22.23], [2.08, 0.0, 22.12], [2.08, 6.23, 22.61], [0.0, 6.25, 24.3], [2.08, 6.21, 24.75], [0.0, 4.17, 25.34], [2.08, 4.16, 25.35], [2.05, 7.65, 46.84], [0.04, 6.03, 46.56], [0.13, 1.85, 46.78], [2.08, 3.97, 46.72], [4.15, 5.7, 44.04], [2.09, 3.77, 44.11], [2.09, 8.01, 44.13], [0.01, 1.94, 44.03], [2.09, 3.67, 41.25], [0.01, 1.85, 41.26], [0.01, 6.0, 41.26], [2.09, 0.01, 41.26], [0.01, 1.63, 38.49], [2.08, 8.11, 38.5], [2.08, 3.96, 38.49], [0.01, 6.28, 38.5], [2.09, 7.89, 35.73], [0.01, 6.07, 35.74], [0.01, 1.91, 35.73], [2.09, 4.23, 35.73], [0.01, 5.85, 32.96], [2.08, 4.02, 32.97], [2.08, 8.18, 32.97], [0.01, 2.18, 32.97], [2.08, 3.89, 30.23], [0.04, 2.1, 30.18], [0.07, 6.2, 30.12], [2.08, 0.16, 30.16], [0.03, 1.92, 27.51], [2.08, 8.25, 27.6], [2.09, 4.19, 27.39], [0.0, 6.47, 27.46]], "relaxed_positions_A": [[2.07, 2.08, 6.92], [2.07, 4.16, 7.26], [4.15, 2.08, 6.99], [4.15, 8.31, 7.51], [2.08, 4.16, 9.35], [4.15, 4.16, 9.73], [2.08, 2.08, 9.78], [4.15, 2.08, 10.12], [4.16, 4.16, 11.86], [4.16, 2.08, 12.23], [2.08, 4.16, 12.23], [2.08, 2.08, 12.6], [4.16, 2.08, 14.36], [2.08, 2.08, 14.72], [4.16, 4.16, 14.72], [2.08, 0.0, 15.09], [2.08, 2.08, 16.85], [2.08, 4.16, 17.22], [4.16, 2.08, 17.22], [0.0, 0.0, 17.59], [2.08, 4.16, 19.35], [4.16, 4.16, 19.72], [2.08, 2.08, 19.72], [0.0, 2.08, 20.09], [4.16, 4.15, 21.82], [0.0, 2.08, 22.25], [2.08, 4.15, 22.08], [2.08, 2.08, 22.64], [0.0, 2.05, 24.35], [2.08, 2.1, 24.79], [0.0, 8.29, 25.08], [2.08, -0.01, 25.49], [2.07, 6.23, 6.92], [2.07, 0.0, 7.26], [4.15, 6.23, 6.99], [4.15, 4.15, 7.51], [2.08, 8.31, 9.35], [4.15, 8.31, 9.73], [2.08, 6.23, 9.78], [4.15, 6.23, 10.12], [4.16, 8.31, 11.86], [4.16, 6.23, 12.23], [2.08, 8.31, 12.23], [2.08, 6.23, 12.6], [4.16, 6.23, 14.36], [2.08, 6.23, 14.72], [4.16, 8.31, 14.72], [2.08, 4.16, 15.09], [2.08, 6.23, 16.85], [2.08, 8.31, 17.22], [4.16, 6.23, 17.22], [0.0, 4.16, 17.59], [2.08, 8.31, 19.35], [4.16, 8.31, 19.72], [2.08, 6.23, 19.72], [0.0, 6.23, 20.09], [0.0, 0.0, 21.83], [0.0, 6.23, 22.24], [2.08, -0.0, 22.12], [2.08, 6.23, 22.62], [0.0, 6.24, 24.32], [2.08, 6.2, 24.77], [0.0, 4.17, 25.39], [2.08, 4.16, 25.37], [2.05, 7.7, 46.83], [0.03, 6.08, 46.55], [0.13, 1.89, 46.77], [2.08, 4.01, 46.72], [4.15, 5.74, 44.04], [2.08, 3.82, 44.1], [2.08, 8.06, 44.13], [0.0, 1.98, 44.03], [2.09, 3.72, 41.25], [0.01, 1.89, 41.26], [0.0, 6.05, 41.25], [2.09, 0.05, 41.26], [0.01, 1.67, 38.49], [2.08, 8.16, 38.5], [2.08, 4.0, 38.49], [0.01, 6.32, 38.49], [2.09, 7.94, 35.72], [0.01, 6.11, 35.73], [0.0, 1.95, 35.73], [2.09, 4.27, 35.73], [0.01, 5.89, 32.96], [2.08, 4.07, 32.97], [2.08, 8.22, 32.96], [0.01, 2.23, 32.96], [2.08, 3.93, 30.23], [0.04, 2.13, 30.21], [0.06, 6.22, 30.14], [2.08, 0.17, 30.19], [0.02, 1.93, 27.5], [2.08, 8.25, 27.62], [2.08, 4.18, 27.42], [0.01, 6.45, 27.47]], "largest_force_eV_per_A": 0.061}, "notes_on_the_results": {"warnings": ["The slab of Ba₂NF carries a field, by which its levels are put 0.12 eV lower at the interface than in its middle. The values are less sure for that.", "In the slab of Ba₂NF, the elements' potentials have shifted from the bulk's by amounts that differ by 0.36 eV, and their mean places its edges."]}, "run_times": ["structure search with the learned potential PET-MAD and D3 (96 atoms): 126 s on 16 vCPUs (AMD EPYC).", "r²SCAN+rVV10 potentials and edges of a bulk crystal in our DFT code, 2 runs (4 to 8 atoms): 4 to 5 s each on 16 vCPUs (AMD EPYC).", "HSE06 band edges of a bulk crystal in our DFT code, 2 runs (4 to 8 atoms): 4 to 5 s each on 16 vCPUs (AMD EPYC).", "r²SCAN+rVV10 relaxation of a slab in our DFT code, 3 runs (32 to 96 atoms): 31 to 143 s each on 16 vCPUs (AMD EPYC).", "r²SCAN+rVV10 single point of a slab in our DFT code, 3 runs (32 to 96 atoms): 44 to 112 s each on 16 vCPUs (AMD EPYC, Intel Xeon)."]}